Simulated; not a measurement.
{"formula": "Eu3V2O3S4", "space_group": "P6_3", "property": "magnetic ground state among collinear orders", "method": {"name": "r²SCAN", "program": "dft", "known_error": "On metals of V to Ni other than oxides and halides in our tests, it told rightly whether a magnet has a net moment or is an antiferromagnet in 82 of 96, made strong magnets' net moments 14% too large on average, and gave moments to 13 of 22 that have no magnetic order. Its competing phases and elements may have used any of our builds. Put on one zero, their energies agreed within 0.13 meV per atom in nine of ten, but about one magnetic run in fifty ended in another state."}, "notes": ["The moments are spins alone, and a site's is that within a sphere whose radius is about 0.4 of its atom's shortest bond.", "A label such as V1 counts that element's sites, in the structure's order.", "The polarisation is averaged over about 0.1 eV.", "Moments that are too large can reverse the polarisation's sign, as they do in iron.", "r²SCAN can make the volume of a compound of divalent Eu 5% too small.", "In our tests r²SCAN made most magnetic metals' net moments too large, a few by over half. A weak moment can be several times too large, and even a large one may not be real."], "caution": "Some of these results are doubtful; see the notes after them.", "values": {"magnetic_order": "ferrimagnetic", "kind_of_order_is_decided_in_this_method": false, "net_moment_μB_per_formula_unit": 6.79, "magnetisation_T": 0.35, "site_moments_μB": {"Eu": [6.54, -6.54], "V1": [1.99, -1.99], "V2": [0.07, 0.04]}, "spin_polarisation_at_fermi_level_percent": 33, "list_of_orders": [{"order": "parallel spins", "energy_meV_per_magnetic_atom": 0}, {"order": "spins opposed in none of the V1–V1 pairs at 2.89 Å, none of the Eu–Eu pairs at 4.27 Å, none at 4.39 Å and all of the Eu–V1 pairs at 3.56 Å", "energy_meV_per_magnetic_atom": 0.3}, {"order": "spins opposed in none of the V1–V1 pairs at 2.89 Å, 1/3 of the Eu–Eu pairs at 4.27 Å, 1/3 at 4.39 Å and 1/6 of the Eu–V1 pairs at 3.56 Å", "energy_meV_per_magnetic_atom": 3.4}, {"order": "the ground state's order (spins opposed in all of the V1–V1 pairs at 2.89 Å, none of the Eu–Eu pairs at 4.27 Å, 2/3 at 4.39 Å and half of the Eu–V1 pairs at 3.56 Å)", "energy_meV_per_magnetic_atom": 8.3}]}, "structure": {"cell": {"a": 9.529, "c": 5.689}, "sites": [["Eu", "6c", 0.0634, 0.3716, 0], ["V", "2a", 0, 0, 0.2641], ["V", "2b", "1/3", "2/3", 0.6243], ["O", "6c", 0.1425, 0.6024, 0.727], ["S", "2b", "1/3", "2/3", 0.2355], ["S", "6c", 0.0389, 0.2341, 0.5138]], "relaxed_in": "r²SCAN", "starting_structure": "a guess, made by putting other elements into another crystal's structure, and relaxing or resizing it with learned potentials"}, "ground_state": {"method": "r²SCAN", "program": "dft", "energy_above_hull_meV_per_atom": 0}, "notes_on_the_results": {"notes": ["By their coarse meshes of k-points, the list's energies can be several meV off.", "The magnetic order is undecided, since the lowest states are too close to rank with confidence. One of them has a net moment of 16.2 μB per formula unit, and the values are for another. V spins are opposed in all of the V1–V1 pairs at 2.84 Å. Eu spins are parallel out to 4.30 Å, and opposed in 2/3 of the Eu–Eu pairs at 4.34 Å and in 2/3 at 4.68 Å.", "This is the lowest state found from 36 collinear starts. The list's distances and energies, per magnetic atom, are from rougher runs with fewer k-points, on the structure relaxed from parallel spins. With the two compared states relaxed and with the full k-points, this state lies 0.1 meV per magnetic atom below parallel spins. The list leaves out further states, from +3.6 up. The atoms that count as magnetic here are all of the Eu and half of the V.", "In its magnetic order, a distortion shifts atoms by up to 0.01 Å, which is averaged out in the structure that is given.", "It isn't a half-metal: the minority spin has a gap of 0.06 eV, but the bands that touch have opposite spins. r²SCAN puts europium's filled 4f states too high, which often closes a gap, and then makes its magnetic order and spin polarisation unreliable. In that functional the crystal's electrons nearly fill whole bands, so the real one may well be a semiconductor."]}}